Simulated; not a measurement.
{"material": "amorphous Si₈₇Ti₈Ta₅ oxynitride with 6% N", "family": "silicate, aluminate and oxynitride glasses", "design": {"Al": 0, "Mg": 0, "Sr": 0, "La": 0, "Y": 0, "Sc": 0, "Ta": 5, "Ti": 8, "nitrogen": 6}, "nominal_atomic_percent": {"Si": 29.33, "Ti": 2.7, "Ta": 1.69, "O": 62.31, "N": 3.98}, "method": "One small cell of this glass, which a learned potential quenched from the melt. r²SCAN in the DFT code relaxed the atoms without spin, in a cell whose volume the potential had set, and HSE06 was run on the result. A gap lies between a cell's highest filled and lowest empty levels at Γ, so tail and defect states count. The formation energy is from the elements' crystals and O₂ and N₂ molecules, with no correction. The quench is many orders of magnitude faster than any real melt's, and the glass has no hydrogen or pores, so a deposited film may be denser or lighter. This composition may crystallise, unmix or lose nitrogen when it is really melted.", "check_against_measurements": "None of these values has been checked against measurements.", "atoms_in_the_cell": {"N": 3, "O": 50, "Si": 24, "Ta": 1, "Ti": 2}, "shows_crystalline_order": false, "formation_energy_ev_per_atom": -2.795, "r2scan_gap_ev": 2.419, "hse06_gap_ev": 3.674, "relaxation": {"converged": true, "steps": 8, "energy_change_ev": -0.188, "largest_force_left_ev_per_angstrom": 0.045}, "structure_from_the_learned_potential": {"cubic_cell_side_angstrom": 10.645, "positions_angstrom": {"N": [[6.914, 3.454, 7.128], [8.225, 8.677, 1.602], [7.775, 8.533, 7.281]], "O": [[1.511, 9.728, 9.253], [1.927, 0.128, 2.738], [5.369, 1.102, 1.302], [10.133, 7.436, 6.054], [10.172, 7.916, 8.583], [1.788, 6.97, 9.422], [6.122, 5.426, 8.628], [3.377, 0.455, 4.919], [6.667, 7.199, 10.416], [8.373, 3.819, 2.989], [9.929, 2.052, 6.036], [6.439, 2.511, 9.832], [3.203, 0.257, 7.571], [10.33, 0.136, 1.527], [6.576, 6.184, 6.042], [5.188, 1.561, 6.365], [1.763, 8.328, 7.143], [8.694, 6.039, 4.309], [5.769, 9.305, 0.8], [10.168, 5.539, 2.101], [4.214, 9.747, 2.81], [1.432, 2.287, 1.231], [6.988, 0.664, 8.014], [2.336, 8.789, 4.508], [2.081, 4.324, 10.158], [6.702, 10.331, 3.113], [3.153, 4.391, 3.441], [0.148, 1.832, 3.532], [1.751, 2.855, 5.502], [5.109, 9.591, 6.234], [0.796, 1.392, 8.05], [8.553, 5.914, 7.599], [4.055, 3.085, 0.426], [2.28, 5.923, 5.916], [0.253, 8.167, 1.648], [9.293, 9.426, 3.607], [2.599, 1.542, 9.745], [6.249, 3.474, 1.671], [4.123, 6.152, 10.243], [8.905, 2.338, 8.518], [9.41, 10.573, 7.667], [4.504, 4.06, 6.0], [6.308, 2.961, 4.4], [6.957, 7.979, 4.183], [1.992, 6.277, 1.26], [7.869, 9.55, 9.752], [0.945, 6.775, 3.723], [10.463, 4.205, 4.497], [5.147, 7.758, 8.311], [6.313, 5.423, 3.478]], "Si": [[2.51, 5.899, 10.413], [9.175, 7.446, 7.375], [5.478, 10.327, 2.016], [7.986, 10.009, 8.195], [2.024, 0.526, 8.647], [0.273, 2.69, 4.901], [2.946, 10.081, 3.755], [5.546, 2.536, 0.581], [7.141, 6.378, 4.458], [9.805, 9.297, 2.0], [7.255, 2.255, 8.418], [5.708, 3.008, 5.93], [4.187, 0.317, 6.303], [2.495, 2.83, 0.085], [0.72, 6.676, 2.144], [9.924, 1.469, 7.555], [9.483, 4.895, 3.433], [7.11, 5.161, 7.384], [6.754, 3.866, 3.129], [5.455, 6.637, 9.477], [7.73, 9.084, 3.215], [1.146, 8.239, 8.641], [7.168, 8.665, 0.277], [0.801, 1.147, 2.224]], "Ta": [[1.336, 7.44, 5.469]], "Ti": [[6.0, 8.14, 6.774], [2.89, 4.3, 5.088]]}}, "structure_relaxed_by_dft": {"cubic_cell_side_angstrom": 10.645, "positions_angstrom": {"N": [[6.931, 3.458, 7.118], [8.212, 8.656, 1.588], [7.776, 8.55, 7.317]], "O": [[1.48, 9.748, 9.275], [1.905, 0.108, 2.794], [5.43, 1.12, 1.331], [10.1, 7.406, 6.09], [10.151, 7.922, 8.632], [1.776, 6.982, 9.446], [6.101, 5.394, 8.625], [3.433, 0.468, 4.919], [6.641, 7.247, 10.32], [8.376, 3.812, 2.976], [9.904, 2.047, 6.023], [6.446, 2.527, 9.828], [3.195, 0.249, 7.574], [10.333, 0.106, 1.53], [6.615, 6.197, 6.055], [5.182, 1.6, 6.405], [1.696, 8.332, 7.165], [8.708, 6.034, 4.256], [5.777, 9.315, 0.805], [10.2, 5.504, 2.079], [4.216, 9.76, 2.8], [1.458, 2.257, 1.258], [6.994, 0.681, 8.038], [2.413, 8.78, 4.552], [2.08, 4.323, 10.192], [6.714, 10.297, 3.129], [3.046, 4.392, 3.488], [0.101, 1.814, 3.517], [1.746, 2.807, 5.482], [5.165, 9.637, 6.267], [0.804, 1.409, 8.027], [8.538, 5.91, 7.667], [4.058, 3.08, 0.441], [2.231, 5.963, 5.879], [0.231, 8.139, 1.57], [9.306, 9.366, 3.594], [2.596, 1.554, 9.743], [6.247, 3.525, 1.656], [4.114, 6.165, 10.211], [8.911, 2.341, 8.517], [9.421, 10.582, 7.672], [4.552, 4.109, 5.928], [6.333, 2.913, 4.38], [6.961, 7.96, 4.22], [2.016, 6.278, 1.281], [7.875, 9.59, 9.763], [0.873, 6.858, 3.705], [10.473, 4.189, 4.49], [5.122, 7.696, 8.189], [6.305, 5.392, 3.512]], "Si": [[2.501, 5.905, 10.426], [9.176, 7.427, 7.417], [5.496, 10.331, 2.027], [7.998, 10.039, 8.209], [2.01, 0.531, 8.648], [0.271, 2.668, 4.891], [2.968, 10.075, 3.776], [5.561, 2.544, 0.583], [7.164, 6.355, 4.454], [9.804, 9.269, 1.981], [7.266, 2.269, 8.416], [5.719, 3.03, 5.903], [4.202, 0.336, 6.324], [2.497, 2.821, 0.107], [0.706, 6.675, 2.13], [9.93, 1.484, 7.541], [9.506, 4.876, 3.41], [7.11, 5.157, 7.398], [6.764, 3.851, 3.126], [5.436, 6.64, 9.418], [7.738, 9.053, 3.216], [1.132, 8.256, 8.666], [7.158, 8.678, 0.254], [0.792, 1.123, 2.236]], "Ta": [[1.315, 7.469, 5.468]], "Ti": [[6.039, 8.157, 6.715], [2.861, 4.293, 5.111]]}}, "run_times": ["a learned potential's quench at 7 K/ps in LAMMPS, 4 melts to a run, 4 runs (398 to 401 atoms): 3,337 to 4,478 s each on 4 vCPUs (AMD EPYC).", "a learned potential's quench of 6 small cells in LAMMPS (80 atoms): 223 s on 4 vCPUs (AMD EPYC).", "r²SCAN relaxation, 6 runs (80 atoms): 35 to 70 s each on 16 vCPUs (AMD EPYC, Intel Xeon).", "r²SCAN single point, 6 runs (80 atoms): 7 to 12 s each on 16 vCPUs (AMD EPYC, Intel Xeon).", "HSE06 single point, 6 runs (80 atoms): 14 to 47 s each on 16 vCPUs (AMD EPYC, Intel Xeon)."]}